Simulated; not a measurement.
{"material": "Fm-3m YB₁₂(100) on I-42d CuBSe₂(101)", "family": "metals on semiconductors and insulators", "design": {"substrate": "CuBSe2", "film": "YB12", "fit": 1}, "method": "One abrupt interface between two stoichiometric slabs in vacuum, at 0 K, with the film strained to the substrate. Indices are on the axes of each space group's standard setting. Each crystal was relaxed beforehand in r²SCAN+rVV10 in VASP. The learned potential PET-MAD ranked its faces and endings, and with D3 chose the arrangement, and but for magnetic metals and some other magnets set the film's thinning and inner displacements and each slab's far face, which DFT holds as they are. r²SCAN+rVV10 in our DFT code (PAW, 480 eV, dipole correction) relaxed up to 6 Å on each side of the interface, and the same atoms of each slab alone, for up to three pairs of endings. The values are those of the pair with the highest work of separation less the cost of its two cuts, which is the potential's less what the bare slabs gain in DFT. Band edges are those of the unstrained bulk crystals in HSE06, plus any spin–orbit shift from r²SCAN in VASP, lined up by the atoms' potentials in each slab's middle, and followed to the interface along any field there.", "check_against_measurements": {"summary": "The barriers were compared with published measurements on 249 pairs, whatever face was measured and with a pair's two barriers related by its measured gap, and were 0.45 eV off for electrons and 0.53 for holes (root mean square), with the largest misses on wide gaps. Their differences between two substrates under one metal beat predicting none, though for electrons only narrowly without the gaps of over 5 eV, but those between two metals on one substrate didn't: they were 0.44 eV off against 0.38, though 70% of those measured at 0.2 eV or more had the right sign. The works were compared with those of 62 pairs, mostly from liquid drops on ceramics or glass and then raised by 28% (the median by which the solid metals' calculated surface energies exceed their liquids' measured surface tensions), and were 0.76 J/m² too high on average, most of all on nitrides, SiC and diamond, and their differences were worse than predicting none (1.04 against 0.54 J/m²). The dipole is unchecked. Where two metals' barriers were calculated to differ by 0.65 eV or more, the measured difference was typically a third of that, so a ranking of metals is the calculation's, and may not hold in real contacts. The 25 electron barriers that were calculated at 0.6 eV or less, with 1.5 eV or more for holes, were 0.5 eV too low on average. About a fifth of the library was added after this comparison: most of its magnets, ordered alloys and semimetals, every crystal of over 24 atoms, and those with Pr, Nd or a noble gas. Eleven electron barriers with those metals, seven of them Cr's, were then 0.77 eV off, or 0.43 without Cr on BN, which was 2.2 eV too low. Three more were stopped unfinished.", "properties": {"electron barrier": {"bar": "missed, with an error in a change of substrate of 0.63 eV, against a bar of 0.40 and 1.31 for predicting no change", "least_change_taken_as_resolved": "0.65 eV"}, "hole barrier": {"bar": "missed, with an error in a change of substrate of 0.80 eV, against a bar of 0.40 and 1.71 for predicting no change", "least_change_taken_as_resolved": "0.8 eV"}}, "failed": {"a barrier's change between two metals on one substrate": "an error of 0.44 eV, against a bar of 0.40 and 0.38 for predicting no change", "work of separation": "an error in a change of 1.04 J/m², against a bar of 0.45 and 0.54 for predicting no change"}}, "known_limit": "Against measurements of liquid metals on crystals with a gap, this method's works of separation did worse than predicting no change. They are those of ideal, clean faces, and can be many times the measured ones, above all on diamond, SiC and nitrides. Our DFT code often warns that a k-mesh, which is shifted off Γ, lacks the crystal's symmetry. For 107 bulk crystals with that warning, the HSE06 gaps were within 0.1 eV of VASP's. Its effect on the slabs is untested.", "warnings": ["Nothing tests how far the two crystals would react in time, or whether this interface could be grown. Other faces, endings or oxygen contents can give very different values."], "substrate": {"formula": "CuBSe2", "space_group": "I-42d", "lattice_lengths_A": [5.273, 5.273, 9.643], "face": "(101)", "cells_in_the_ending": 1, "outer_planes_before_relaxing": "Cu, Se at 0.6 Å, Cu at 1.2 Å, Se at 1.9 Å", "on_the_relaxed_bare_face": "each element's outermost atom lies at a depth of 0.0 Å for Se, 0.3 Å for Cu and 1.9 Å for B", "hse06_gap_eV": 2.34, "r2scan_rvv10_gap_without_spin_orbit_coupling_eV": 1.66, "spin_orbit_coupling_included": true, "bare_ionisation_energy_eV": 5.24, "bare_electron_affinity_eV": 2.9}, "film": {"formula": "YB12", "space_group": "Fm-3m", "lattice_lengths_A": [7.488, 7.488, 7.488], "face": "(100)", "cells_in_the_ending": 1, "outer_planes_before_relaxing": "B₄, B₄ at 1.2 Å, YB₄ at 2.5 Å", "on_the_relaxed_bare_face": "each element's outermost atom lies at a depth of 0.0 Å for B and 2.5 Å for Y", "note": "The lattice lengths are the unstrained crystal's, and the bare levels the strained film's.", "bare_work_function_eV": 5.21}, "fit": "2 cells of YB₁₂(100) on 2 of CuBSe₂(101), with [011] along [010], in 58.0 Å² and 142 atoms; the film is strained by +3.8% and −0.4% in the plane and −0.8% along its normal", "values": {"electron_barrier_eV": 1.76, "hole_barrier_eV": 0.58, "work_of_separation_J_per_m2": 1.75, "shortest_distance_across_A": 2.04, "interface_dipole_eV": 0.55}, "standard_errors": {}, "definitions": {"electron_barrier_eV": "The substrate's conduction edge less the Fermi level.", "hole_barrier_eV": "The Fermi level less the substrate's valence edge.", "work_of_separation_J_per_m2": "The energy to part the interface into two relaxed slabs, with the film still strained.", "shortest_distance_across_A": "The shortest distance between an atom of the substrate and one of the film.", "interface_dipole_eV": "How far joining raises the film's levels against the substrate's, from where a common vacuum level puts them."}, "search": ["the learned potential PET-MAD, with D3's dispersion, relaxed 64 placings of 4 pairs of endings, and has a work of separation of 1.96 J/m² for this one", "CuBSe₂ ends, before relaxing and in one cell of its face, in Cu, Se at 0.6 Å, Cu at 1.2 Å, Se at 1.9 Å", "YB₁₂ ends, before relaxing and in one cell of its face, in B₄, B₄ at 1.2 Å, YB₄ at 2.5 Å"], "other_endings": ["in the same DFT with YB₁₂ ending in YB₄, B₄ at 1.3 Å, B₄ at 2.5 Å, which ranks 0.25 J/m² behind: electron barrier 1.30 eV, hole barrier 1.04 eV, dipole −0.57 eV and work of separation 1.50 J/m², with a bare work function of 3.62 eV for YB₁₂ and B–Cu nearest across (its joined cell's furthest atom, of Cu, moved 0.76 Å)", "in the same DFT with CuBSe₂ ending in Se, B at 0.4 Å, Se at 0.9 Å, B at 1.5 Å and YB₁₂ ending in YB₄, B₄ at 1.3 Å, B₄ at 2.5 Å, which ranks 0.55 J/m² behind: electron barrier 1.24 eV, hole barrier 1.10 eV, dipole −1.02 eV and work of separation 1.20 J/m², with a bare ionisation energy of 5.74 eV for CuBSe₂, a bare work function of 3.62 eV for YB₁₂ and B–B nearest across (its joined cell's furthest atom, of B, moved 0.38 Å)"], "bonding": "shortest distance across 2.04 Å (B–Cu, the film's atom first); contacts within 1.17 times their covalent radii and 0.7 Å of both atoms' shortest: B–Cu 24.2 per nm² at 2.04–2.47 Å, B–Se 3.5 per nm² at 2.05–2.08 Å", "structure": {"cell_A": [[5.273, 0.0, 0.0], [0.0, 10.991, 0.0], [0.0, 0.0, 43.2]], "symbols": "Se B Se B Se Cu Se Cu Se B Se B Se Cu Se Cu Se B Se B Se Cu Se Cu Se B Se B Se Cu Se Cu Se B Se B Se Cu Se Cu Se B Se B Se Cu Se Cu Se B Se B Se Cu Se Cu Se B Se B Se Cu Se Cu Y B B B B B B B B B B B B Y B B B B B B B B B B B B Y B B B B B B B B B B B B Y B B B B B B B B B B B B Y B B B B B B B B B B B B Y B B B B B B B B B B B B", "substrate_atoms": 64, "positions_from_the_learned_potential_A": [[3.92, 0.52, 7.42], [2.93, 1.99, 8.3], [3.73, 3.81, 8.11], [5.27, 10.91, 8.83], [1.24, 1.63, 9.23], [5.22, 3.47, 9.96], [1.57, 5.07, 10.59], [2.64, 1.29, 11.12], [3.95, 3.1, 11.94], [2.63, 4.66, 12.31], [1.08, 0.86, 12.88], [5.27, 2.55, 13.46], [1.32, 4.12, 13.82], [2.64, 0.44, 14.62], [4.2, 2.13, 15.19], [2.64, 3.82, 15.77], [1.32, 0.13, 16.56], [5.27, 1.7, 16.93], [1.08, 3.39, 17.51], [5.27, 5.08, 18.09], [3.96, 1.16, 18.45], [2.64, 2.97, 19.24], [4.19, 4.67, 19.83], [5.24, 0.78, 20.39], [1.25, 2.64, 21.07], [5.25, 4.22, 21.57], [3.74, 0.39, 22.15], [2.58, 2.09, 22.53], [3.84, 3.66, 23.03], [5.15, 0.0, 24.15], [1.52, 1.79, 24.2], [4.57, 2.69, 25.17], [1.28, 6.02, 7.42], [0.29, 7.49, 8.3], [1.09, 9.31, 8.11], [2.63, 5.41, 8.83], [3.87, 7.13, 9.23], [2.58, 8.97, 9.96], [4.2, 10.56, 10.59], [0.0, 6.79, 11.12], [1.32, 8.59, 11.94], [5.27, 10.15, 12.31], [3.71, 6.36, 12.88], [2.64, 8.05, 13.46], [3.96, 9.62, 13.82], [5.27, 5.93, 14.62], [1.56, 7.62, 15.19], [5.27, 9.31, 15.77], [3.96, 5.62, 16.56], [2.64, 7.2, 16.93], [3.71, 8.89, 17.51], [2.64, 10.58, 18.09], [1.32, 6.65, 18.45], [5.27, 8.46, 19.24], [1.57, 10.14, 19.83], [2.59, 6.33, 20.44], [3.95, 8.14, 21.17], [2.64, 9.74, 21.59], [1.09, 5.86, 22.22], [0.05, 7.63, 22.65], [1.28, 9.22, 23.14], [2.27, 5.34, 24.24], [4.08, 7.14, 24.25], [2.93, 9.01, 24.98], [3.67, 5.65, 35.67], [4.75, 8.76, 35.78], [3.1, 8.53, 35.54], [0.79, 4.59, 35.75], [0.96, 6.28, 35.51], [2.06, 7.39, 34.71], [0.23, 3.8, 34.33], [1.98, 3.89, 34.58], [0.13, 7.49, 34.62], [2.83, 6.57, 33.36], [4.63, 4.73, 33.17], [2.83, 4.74, 33.29], [4.6, 6.57, 33.34], [1.08, 8.41, 32.07], [1.93, 5.72, 32.06], [0.24, 5.75, 32.04], [3.68, 7.5, 32.06], [3.66, 3.77, 32.04], [4.61, 4.75, 30.84], [2.81, 6.59, 30.79], [4.59, 6.59, 30.79], [2.8, 4.75, 30.84], [0.19, 3.84, 29.64], [1.97, 7.49, 29.57], [0.16, 7.51, 29.54], [1.97, 3.84, 29.59], [3.68, 5.7, 28.49], [4.53, 8.52, 28.33], [2.83, 8.47, 28.32], [1.01, 4.78, 28.35], [1.09, 6.55, 28.35], [1.72, 7.73, 26.89], [0.43, 3.6, 26.94], [2.11, 3.96, 27.24], [0.03, 7.37, 27.23], [2.51, 6.54, 25.99], [4.72, 4.63, 26.02], [3.06, 4.99, 26.11], [4.47, 6.29, 26.08], [3.67, 0.16, 35.67], [4.75, 3.27, 35.78], [3.1, 3.04, 35.54], [0.79, 10.08, 35.75], [0.96, 0.78, 35.51], [2.06, 1.9, 34.71], [0.23, 9.29, 34.33], [1.98, 9.39, 34.58], [0.13, 1.99, 34.62], [2.83, 1.08, 33.36], [4.63, 10.22, 33.17], [2.83, 10.24, 33.29], [4.6, 1.07, 33.34], [1.08, 2.91, 32.07], [1.93, 0.23, 32.06], [0.24, 0.25, 32.04], [3.68, 2.0, 32.06], [3.66, 9.27, 32.04], [4.61, 10.24, 30.84], [2.81, 1.09, 30.79], [4.59, 1.09, 30.79], [2.8, 10.25, 30.84], [0.16, 9.34, 29.61], [1.98, 1.98, 29.57], [0.2, 2.01, 29.6], [1.93, 9.33, 29.62], [3.69, 0.19, 28.46], [4.59, 2.97, 28.35], [2.91, 2.92, 28.39], [1.03, 10.25, 28.32], [1.05, 1.03, 28.35], [1.85, 2.2, 27.05], [0.33, 9.11, 26.9], [2.04, 9.49, 27.05], [0.07, 1.88, 27.16], [2.68, 1.37, 25.8], [4.61, 10.08, 25.93], [3.01, 10.66, 26.08], [4.33, 0.81, 25.99]], "relaxed_positions_A": [[3.92, 0.52, 7.42], [2.93, 1.99, 8.3], [3.73, 3.81, 8.11], [5.27, 10.91, 8.83], [1.24, 1.63, 9.23], [5.22, 3.47, 9.96], [1.57, 5.07, 10.59], [2.64, 1.29, 11.12], [3.95, 3.1, 11.94], [2.63, 4.66, 12.31], [1.08, 0.86, 12.88], [5.27, 2.55, 13.46], [1.32, 4.12, 13.82], [2.64, 0.44, 14.62], [4.2, 2.13, 15.19], [2.64, 3.82, 15.77], [1.32, 0.13, 16.56], [5.27, 1.7, 16.93], [1.08, 3.39, 17.51], [5.27, 5.08, 18.09], [3.96, 1.16, 18.45], [2.64, 2.97, 19.24], [4.19, 4.66, 19.82], [5.24, 0.77, 20.38], [1.26, 2.61, 21.07], [5.25, 4.18, 21.55], [3.75, 0.37, 22.16], [2.59, 2.06, 22.54], [3.84, 3.65, 23.01], [5.2, -0.02, 24.18], [1.51, 1.79, 24.21], [4.52, 2.73, 25.21], [1.28, 6.02, 7.42], [0.29, 7.49, 8.3], [1.09, 9.31, 8.11], [2.63, 5.41, 8.83], [3.87, 7.13, 9.23], [2.58, 8.97, 9.96], [4.2, 10.56, 10.59], [0.0, 6.79, 11.12], [1.32, 8.59, 11.94], [5.27, 10.15, 12.31], [3.71, 6.36, 12.88], [2.64, 8.05, 13.46], [3.96, 9.62, 13.82], [5.27, 5.93, 14.62], [1.56, 7.62, 15.19], [5.27, 9.31, 15.77], [3.96, 5.62, 16.56], [2.64, 7.2, 16.93], [3.71, 8.89, 17.51], [2.64, 10.58, 18.09], [1.32, 6.65, 18.45], [5.27, 8.46, 19.24], [1.58, 10.13, 19.83], [2.6, 6.31, 20.43], [3.95, 8.13, 21.16], [2.65, 9.72, 21.59], [1.08, 5.85, 22.2], [0.05, 7.62, 22.64], [1.3, 9.2, 23.13], [2.14, 5.35, 24.27], [4.08, 7.09, 24.21], [2.82, 8.85, 25.12], [3.67, 5.67, 35.73], [4.75, 8.78, 35.84], [3.1, 8.55, 35.6], [0.79, 4.6, 35.81], [0.95, 6.3, 35.56], [2.05, 7.41, 34.76], [0.23, 3.81, 34.39], [1.98, 3.91, 34.63], [0.13, 7.5, 34.67], [2.82, 6.59, 33.42], [4.63, 4.74, 33.23], [2.83, 4.76, 33.35], [4.6, 6.59, 33.39], [1.08, 8.42, 32.13], [1.93, 5.74, 32.12], [0.24, 5.76, 32.1], [3.68, 7.52, 32.12], [3.66, 3.79, 32.1], [4.6, 4.76, 30.89], [2.81, 6.61, 30.85], [4.59, 6.61, 30.85], [2.8, 4.77, 30.9], [0.17, 3.87, 29.66], [1.97, 7.51, 29.62], [0.16, 7.53, 29.62], [1.96, 3.86, 29.66], [3.69, 5.71, 28.52], [4.51, 8.5, 28.41], [2.82, 8.49, 28.38], [1.03, 4.8, 28.4], [1.08, 6.58, 28.4], [1.73, 7.75, 26.96], [0.41, 3.61, 26.99], [2.12, 3.97, 27.26], [0.01, 7.39, 27.25], [2.52, 6.57, 26.02], [4.7, 4.62, 26.04], [3.04, 4.99, 26.09], [4.44, 6.3, 26.11], [3.67, 0.17, 35.73], [4.75, 3.29, 35.84], [3.1, 3.05, 35.6], [0.79, 10.1, 35.81], [0.95, 0.8, 35.56], [2.05, 1.92, 34.76], [0.23, 9.31, 34.39], [1.98, 9.41, 34.63], [0.13, 2.01, 34.67], [2.82, 1.09, 33.42], [4.63, 10.24, 33.23], [2.83, 10.26, 33.35], [4.6, 1.09, 33.39], [1.08, 2.93, 32.13], [1.93, 0.25, 32.12], [0.24, 0.27, 32.1], [3.68, 2.02, 32.12], [3.66, 9.28, 32.1], [4.6, 10.26, 30.89], [2.81, 1.11, 30.85], [4.59, 1.11, 30.85], [2.8, 10.26, 30.9], [0.14, 9.37, 29.65], [1.98, 2.0, 29.62], [0.19, 2.03, 29.67], [1.92, 9.36, 29.69], [3.69, 0.2, 28.5], [4.58, 2.95, 28.4], [2.89, 2.94, 28.43], [1.05, 10.28, 28.38], [1.04, 1.05, 28.4], [1.84, 2.21, 27.09], [0.29, 9.13, 26.97], [2.02, 9.5, 27.11], [0.07, 1.88, 27.18], [2.66, 1.35, 25.85], [4.6, 10.09, 25.97], [3.02, 10.63, 26.1], [4.33, 0.78, 25.96]], "largest_force_eV_per_A": 0.052}, "run_times": ["structure search with the learned potential PET-MAD and D3 (142 atoms): 377 s on 16 vCPUs (AMD EPYC).", "r²SCAN+rVV10 potentials and edges of a bulk crystal in our DFT code (8 atoms): 9 s on 16 vCPUs (AMD EPYC).", "HSE06 band edges of a bulk crystal in our DFT code (8 atoms): 15 s on 16 vCPUs (AMD EPYC).", "r²SCAN+rVV10 relaxation of a slab in our DFT code, 7 runs (64 to 142 atoms): 59 to 688 s each on 16 vCPUs (AMD EPYC).", "r²SCAN+rVV10 single point of a slab in our DFT code, 7 runs (64 to 142 atoms): 22 to 446 s each on 16 vCPUs (AMD EPYC, Intel Xeon)."]}